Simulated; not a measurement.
{"series": "The ideal strength of LiNbO3-type crystals in tension along [2 -1 -1 3]", "what_changes": "the crystal", "about": "These values are gathered from the members' own records, and the series may have further members that aren't given here. A pair of members is compared in the methods that have both. The methods disagree on it if two put it in opposite orders, each by more than any stated margin, and it's otherwise too close to tell if one is within that margin. Signs are counted likewise. A percentage is null where the mean size is within the margin. Agreement between methods doesn't show that they're right.", "quantities": [{"quantity": "the peak stress, in GPa", "methods_and_checks": ["The ideal strength is the first peak of the true stress against the engineering strain, along a path that keeps the cell's periodicity and the symmetry that the load leaves. It is an upper bound for a crystal with no defects, and real ones usually fail far below it. Each functional followed its own path in VASP 6.6.1 (a patched build), but any value of HSE06's is an estimate from a single point. On the cases calculated so far, the main method missed its check against published measurements, most of them taken from abstracts or at second hand: the limit in tension should be at least the strength of the best whiskers, nanowires and sheets, and was 2.4 times that at the median of 31 axes. But it was over 10% below in 5, mostly fcc metals along [1 1 0], whose measurements are themselves doubtful. Over all, the order was right in 84% of the pairs whose measurements differ by over 30%."], "members": [{"member": "LiNbO3-type LiNbO3", "r2SCAN": 10.1, "PBEsol": 9.8, "RPBE": 4.14, "HSE06": 8.73}, {"member": "LiNbO3-type LiTaO3", "r2SCAN": 13.7, "PBEsol": 13.2, "RPBE": 7.12, "HSE06": 12.4}], "agreement": {"margin": 0.2, "all methods": {"on_each_member's_sign": {"agree": 2, "disagree": 0}, "on_each_pair's_order": {"agree": 1, "disagree": 0}}, "PBEsol against r2SCAN": {"on_each_member's_sign": {"agree": 2, "disagree": 0}, "on_each_pair's_order": {"agree": 1, "disagree": 0}, "mean_difference": -0.4, "mean_absolute_difference_as_percent_of_the_mean_size": 3.4, "mean_absolute_difference_in_changes_between_members_as_percent_of_their_mean_size": 5.6}, "RPBE against r2SCAN": {"on_each_member's_sign": {"agree": 2, "disagree": 0}, "on_each_pair's_order": {"agree": 1, "disagree": 0}, "mean_difference": -6.27, "mean_absolute_difference_as_percent_of_the_mean_size": 52.7, "mean_absolute_difference_in_changes_between_members_as_percent_of_their_mean_size": 17.2}, "HSE06 against r2SCAN": {"on_each_member's_sign": {"agree": 2, "disagree": 0}, "on_each_pair's_order": {"agree": 1, "disagree": 0}, "mean_difference": -1.33, "mean_absolute_difference_as_percent_of_the_mean_size": 11.2, "mean_absolute_difference_in_changes_between_members_as_percent_of_their_mean_size": 1.9}}}, {"quantity": "the strain at the peak, in per cent", "methods_and_checks": ["The ideal strength is the first peak of the true stress against the engineering strain, along a path that keeps the cell's periodicity and the symmetry that the load leaves. It is an upper bound for a crystal with no defects, and real ones usually fail far below it. Each functional followed its own path in VASP 6.6.1 (a patched build), but any value of HSE06's is an estimate from a single point. On the cases calculated so far, the main method missed its check against published measurements, most of them taken from abstracts or at second hand: the limit in tension should be at least the strength of the best whiskers, nanowires and sheets, and was 2.4 times that at the median of 31 axes. But it was over 10% below in 5, mostly fcc metals along [1 1 0], whose measurements are themselves doubtful. Over all, the order was right in 84% of the pairs whose measurements differ by over 30%."], "members": [{"member": "LiNbO3-type LiNbO3", "r2SCAN": 8.8, "PBEsol": 8.7, "RPBE": 5.5}, {"member": "LiNbO3-type LiTaO3", "r2SCAN": 8.8, "PBEsol": 8.8, "RPBE": 6.2}], "agreement": {"margin": 2.0, "all methods": {"on_each_member's_sign": {"agree": 2, "disagree": 0}, "on_each_pair's_order": {"agree": 0, "disagree": 0, "too_close_to_tell": 1}}, "PBEsol against r2SCAN": {"on_each_member's_sign": {"agree": 2, "disagree": 0}, "on_each_pair's_order": {"agree": 0, "disagree": 0, "too_close_to_tell": 1}, "mean_difference": -0.05, "mean_absolute_difference_as_percent_of_the_mean_size": 0.6, "mean_absolute_difference_in_changes_between_members_as_percent_of_their_mean_size": null}, "RPBE against r2SCAN": {"on_each_member's_sign": {"agree": 2, "disagree": 0}, "on_each_pair's_order": {"agree": 0, "disagree": 0, "too_close_to_tell": 1}, "mean_difference": -2.95, "mean_absolute_difference_as_percent_of_the_mean_size": 33.5, "mean_absolute_difference_in_changes_between_members_as_percent_of_their_mean_size": null}}}]}